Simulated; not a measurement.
{"property": "cleavage with guests", "host": "Ir", "host_structure": "fcc", "plane": "(1 1 1)", "guest": "Hf on Ir sites", "coverage": "3.91 per nm², which is 1 in 4 of the plane's own cells", "series": ["The cleavage of fcc Ir on (1 1 1), with guests on Ir sites, 1 in 4 cells", "The cleavage of fcc Ir on (1 1 1), with Hf on Ir sites"], "definition": "The guests lie in an ordered sheet at the cut. The work of separation is the energy to part the crystal at a cut, per unit area, and so is the sum of the two new faces' energies. The rigid one moves the two sides apart with no atom relaxed, and the traction is its slope with the opening. The relaxed work's change for each guest is the guest's energy on the new face less that in the crystal, which is the segregation energy in Rice and Wang's theory of embrittlement. A negative one weakens the crystal. The number of guests is fixed, as in a fast fracture, and every cell is neutral. The relaxed work takes them from their lowest form in the crystal to their lowest on a face, and the rigid one parts the crystal as it has relaxed around them. The rigid values are those of one cut. The cut one layer further along, or one that leaves the guests on the other half, can be weaker. Other defects of the same atoms in the crystal, such as an interstitial guest beside a vacancy, weren't searched, and may be lower. The z axis is the plane's normal, so a slab's upper face is (1 1 1).", "method": "r²SCAN in VASP 6.6.1 (a patched build), on 28 sites that are 15.5 Å thick, in a cell of 5.44 × 5.44 Å at 60°, with about 12.5 Å of vacuum once they're apart. The learned potential PET-MAD ranked the plane's cuts, of which r²SCAN's lowest was taken, and searched the clean faces for a reconstruction in this cell. It then relaxed the guest from the faces' outermost Ir sites, and from each sort of Ir site in the crystal, in 22 relaxations. r²SCAN relaxed the lowest forms, and every value and structure here is DFT's. In the crystal the plane's lattice and the cell's lean were held, and its height relaxed on the coarser mesh, so the traction at no opening isn't quite zero. Moments were tried with the guest in the crystal and on a face. In the guest's relaxations, the host's own atoms were given moments only on a face whose clean form has some. Proposed forms in which a layer peels off, or a whole dense plane of a clean face slides onto other sites, were left out, since in a metastable crystal they begin another phase. The slab's middle, with 4 of its atoms, was held as in the crystal. The rest was relaxed on 25 k-points, and the energy is on 75 k-points, with Methfessel–Paxton smearing of 0.16 eV and, where its faces differ, a dipole correction. A relaxation had that only if the slab has a gap and its two vacuum levels differ by over 1 eV. The closed cell has the same points in the plane, and its cut was opened by lengthening its third vector, with fewer points along that as it opens, which can move the curve's tail by up to 3% of the work. All values are from plane waves to 600 eV and the PAW datasets Ir_sv_GW and Hf_sv_GW. Stresses were corrected for the basis's Pulay stress. Moments, parallel on each face, were tried on any d elements among the atoms that lose bonds. A magnetic state is given if it's over 4 meV lower, so where moments are just setting in, a traction can be too high by a few per cent of the peak. PBEsol, RPBE and r²SCAN+rVV10 repeated the key energies, and the traction at r²SCAN's peak, as single points on its structures, strained to their own lattices, but for r²SCAN+rVV10, which is on r²SCAN's. The other functionals had the starting moments of r²SCAN's magnetic states, and tried no others. Bader's charges are from critic2. Neighbours are listed out to 3.32 Å, or to 1.22 times the nearest one's distance if that is more, and gaps are those on the k-mesh. There is no spin–orbit coupling, zero-point motion or temperature.", "known_errors": "On the cases calculated so far, the main method missed its check against published measurements, most of them taken from abstracts or at second hand: against solutes' measured enthalpies of segregation to elements' surfaces, the sign was right in 63 of 69. The size was off by 85% (0.33 eV) at the median of 30, and typically 1.7 times the measured one, and the order was right in 87% of the pairs whose measurements differ by over 30%. In a few tests, a finer k-mesh, a thicker slab or single points in a second code, our DFT code, moved a guest's change in the relaxed work by about 0.01 eV, or under 1% of its cell's work. A harder search of 9 random cases moved none by over 0.01 eV. Those forms are included, but a face, or a guest on a site, may have a lower one too. The changes in the rigid work and the traction depend far more on the guest's form, and on how it lies to the cut: with N in AlN, two equally low forms give the first as 0.0 and −1.0 eV. ", "change_in_the_relaxed_work_eV_per_guest": {"r2SCAN": -0.07, "PBEsol": -0.16, "RPBE": -0.04, "r2SCAN+rVV10": -0.12}, "agreement_on_that_change": "The methods agree on the sign. They span 0.12 eV, or 123% of their mean size.", "change_in_the_relaxed_work_percent": {"r2SCAN": -0.8, "PBEsol": -1.9, "RPBE": -0.7, "r2SCAN+rVV10": -1.3}, "change_in_the_rigid_work_eV_per_guest": {"r2SCAN": 0.18, "PBEsol": 0.1, "RPBE": 0.18, "r2SCAN+rVV10": 0.13}, "change_in_the_peak_traction_percent": {"r2SCAN": -3.3, "PBEsol": -4.6, "RPBE": -4.2, "r2SCAN+rVV10": -3.4}, "agreement_on_the_traction's_change": "The methods agree on the sign. They span 1.3 percentage points, or 34% of their mean size.", "relaxed_work_of_separation_J_per_m2": {"with_guests": {"r2SCAN": 5.0, "PBEsol": 5.23, "RPBE": 4.12, "r2SCAN+rVV10": 5.82}, "clean": {"r2SCAN": 5.04, "PBEsol": 5.33, "RPBE": 4.15, "r2SCAN+rVV10": 5.9}}, "peak_traction_GPa": {"with_guests": {"r2SCAN": 41.0, "PBEsol": 42.7, "RPBE": 35.8, "r2SCAN+rVV10": 43.6}, "clean": {"r2SCAN": 42.5, "PBEsol": 44.7, "RPBE": 37.3, "r2SCAN+rVV10": 45.1}}, "cut": {"bonds_broken_in_the_cell": "12 Ir–Ir of 2.72 Å", "outermost_atoms": "4 Ir on both faces", "gap_between_its_atomic_planes_ang": 2.22}, "perfect_crystal_r2SCAN": {"space_group": "Fm-3m (225)", "conventional_cell_to_which_the_indices_refer": {"a_ang": 3.843}, "atoms": [{"element": "Ir", "neighbours_ang": "12 Ir at 2.718", "bader_charge_e": 0.0}]}, "guest_in_the_crystal_r2SCAN": {"distance_from_the_cut's_middle_ang": 1.13, "neighbours_ang": "6 Ir at 2.718, 6 Ir at 2.765", "bader_charge_e": 1.83, "expansion_along_the_normal_on_the_coarser_mesh_ang": 0.12, "that_on_the_finer_mesh_estimated_from_its_remaining_stress_ang": 0.09, "starts_on_the_coarser_mesh": [{"start": "one of the search's", "ended": "as the one given"}], "structure": {"cell_ang": [[5.435, 0.0, 0.0], [2.718, 4.707, 0.0], [-2.718, -1.569, 15.653]], "atoms_ang": ["Ir 1.359 0.785 1.106", "Ir 2.716 1.568 3.358", "Ir 4.077 2.354 5.594", "Ir 5.433 3.136 7.821", "Ir 6.794 3.923 9.983", "Ir 8.140 4.700 12.268", "Ir 2.705 3.146 1.148", "Ir 4.077 3.924 3.358", "Ir 5.433 4.709 5.595", "Ir 6.794 5.495 7.821", "Ir 8.152 6.277 10.059", "Ir 9.512 7.076 12.268", "Ir 10.871 7.845 14.535", "Ir 4.077 0.770 1.148", "Ir 5.437 1.568 3.358", "Ir 6.794 2.350 5.595", "Ir 8.156 3.136 7.821", "Ir 9.512 3.921 10.059", "Ir 10.884 4.700 12.268", "Ir 12.230 5.492 14.535", "Ir 5.448 3.146 1.148", "Ir 6.794 3.923 3.433", "Ir 8.156 4.709 5.595", "Ir 9.512 5.492 7.823", "Ir 10.872 6.277 10.059", "Ir 12.230 7.061 12.311", "Ir 13.589 7.845 14.535", "Hf 9.512 5.492 14.535"]}}, "guest_on_a_face_r2SCAN": {"face": "upper", "height_over_the_host's_outermost_atom_ang": 0.26, "neighbours_ang": "6 Ir at 2.730, 3 Ir at 2.887", "bader_charge_e": 1.8, "work_function_eV": {"upper_face": 4.92, "lower_face": 5.51}, "starts_on_the_coarser_mesh": [{"start": "one of the search's", "ended": "as the one given"}], "structure": {"cell_ang": [[5.435, 0.0, 0.0], [2.718, 4.707, 0.0], [0.0, 0.0, 25.8]], "atoms_ang": ["Ir 1.360 0.784 6.301", "Ir 2.720 1.569 8.463", "Ir 4.078 2.353 10.683", "Ir 5.436 3.138 12.907", "Ir 6.795 3.922 15.089", "Ir 8.160 4.710 17.354", "Ir 2.721 3.137 6.304", "Ir 4.078 3.921 8.463", "Ir 5.437 4.707 10.675", "Ir 6.795 5.491 12.907", "Ir 8.155 6.275 15.141", "Ir 9.513 7.054 17.354", "Ir 10.892 7.833 19.525", "Ir 4.078 0.786 6.304", "Ir 5.435 1.569 8.463", "Ir 6.795 2.353 10.675", "Ir 8.154 3.138 12.907", "Ir 9.513 3.924 15.141", "Ir 10.867 4.710 17.354", "Ir 12.231 5.514 19.525", "Ir 5.435 3.137 6.304", "Ir 6.795 3.922 8.467", "Ir 8.154 4.707 10.675", "Ir 9.513 5.491 12.907", "Ir 10.871 6.275 15.141", "Ir 12.231 7.060 17.402", "Ir 13.570 7.833 19.525", "Hf 9.513 5.491 19.781"]}}, "clean_slab_r2SCAN": {"work_function_eV": 5.52, "largest_move_from_the_crystal's_sites_ang": 0.06}, "rigid_opening_with_guests_r2SCAN": {"columns": ["opening_ang", "energy_J_per_m2", "traction_GPa"], "rows": ["0 | 0.0 | 0.44", "0.25 | 0.528 | 35.0", "0.45 | 1.309 | 41.0", "0.65 | 2.114 | 38.5", "0.9 | 2.987 | 31.1", "1.4 | 4.157 | 16.5", "2.2 | 4.921 | 4.82", "apart | 5.229 | –"]}, "rigid_opening_clean_r2SCAN": {"columns": ["opening_ang", "energy_J_per_m2", "traction_GPa"], "rows": ["0 | 0.0 | 0.13", "0.25 | 0.559 | 36.9", "0.45 | 1.374 | 42.5", "0.65 | 2.193 | 38.8", "0.9 | 3.059 | 30.3", "1.4 | 4.162 | 15.0", "2.2 | 4.844 | 4.21", "apart | 5.117 | –"]}, "run_times": ["r²SCAN relaxation of the crystal, in VASP (1 atoms): 229 s on 16 vCPUs (AMD EPYC).", "a search of cuts and their faces on the learned potential PET-MAD (7 atoms): 72 s on 16 vCPUs (Intel Xeon).", "r²SCAN relaxation of a slab, in VASP (7 atoms): 129 s on 16 vCPUs (AMD EPYC).", "r²SCAN trial of moments, in VASP (7 atoms): 237 s on 16 vCPUs (Intel Xeon).", "r²SCAN relaxation of a slab, from a shake, in VASP (7 atoms): 463 s on 16 vCPUs (Intel Xeon).", "a search of faces in a wider cell on the learned potential PET-MAD (28 atoms): 228 s on 16 vCPUs (AMD EPYC).", "r²SCAN relaxation of a slab, in VASP, 2 runs (28 atoms): 318 to 833 s each on 32 vCPUs (AMD EPYC).", "r²SCAN trial of moments, in VASP, 3 runs (28 atoms): 802 to 874 s each on 32 vCPUs (AMD EPYC).", "r²SCAN relaxation of a slab, from a shake, in VASP (28 atoms): 2,228 s on 32 vCPUs (AMD EPYC).", "a search of a guest's sites on the learned potential PET-MAD (28 atoms): 76 s on 16 vCPUs (Intel Xeon).", "r²SCAN single point of the closed cell, in VASP, 3 runs (28 atoms): 291 to 616 s each on 32 vCPUs (AMD EPYC, Intel Xeon).", "r²SCAN single point of a slab, in VASP, 4 runs (28 atoms): 867 to 3,239 s each on 32 vCPUs (AMD EPYC, Intel Xeon).", "r²SCAN single point of a partly opened cut, in VASP, 12 runs (28 atoms): 610 to 1,703 s each on 32 vCPUs (AMD EPYC, Intel Xeon).", "PBEsol relaxation of the crystal, in VASP (1 atoms): 30 s on 16 vCPUs (AMD EPYC).", "PBEsol single point of the closed cell, in VASP, 2 runs (28 atoms): 295 to 519 s each on 32 vCPUs (AMD EPYC).", "PBEsol single point of a slab, in VASP, 4 runs (28 atoms): 320 to 4,537 s each on 32 vCPUs (AMD EPYC, Intel Xeon).", "PBEsol single point of a partly opened cut, in VASP, 2 runs (28 atoms): 283 to 570 s each on 32 vCPUs (AMD EPYC, Intel Xeon).", "RPBE relaxation of the crystal, in VASP (1 atoms): 33 s on 16 vCPUs (AMD EPYC).", "RPBE single point of the closed cell, in VASP, 2 runs (28 atoms): 279 to 432 s each on 32 vCPUs (AMD EPYC).", "RPBE single point of a slab, in VASP, 4 runs (28 atoms): 313 to 1,681 s each on 32 vCPUs (AMD EPYC, Intel Xeon).", "RPBE single point of a partly opened cut, in VASP, 2 runs (28 atoms): 412 to 621 s each on 32 vCPUs (AMD EPYC).", "r²SCAN+rVV10 single point of the closed cell, in VASP, 2 runs (28 atoms): 389 to 532 s each on 32 vCPUs (AMD EPYC, Intel Xeon).", "r²SCAN+rVV10 single point of a slab, in VASP, 4 runs (28 atoms): 949 to 2,589 s each on 32 vCPUs (AMD EPYC, Intel Xeon).", "r²SCAN+rVV10 single point of a partly opened cut, in VASP, 2 runs (28 atoms): 757 to 936 s each on 32 vCPUs (AMD EPYC, Intel Xeon).", "r²SCAN relaxation of the crystal with its guest, in VASP (28 atoms): 1,083 s on 32 vCPUs (AMD EPYC)."]}